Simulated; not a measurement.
{"film": "amorphous SnO₂", "defect": "one H in an oxygen vacancy", "series": "Single H atoms in oxygen vacancies in amorphous SnO₂, from site to site", "method": "Plane-wave PAW DFT in our DFT code, at the one k-point (¼, ¼, ¼) and at the film's own fixed lattice. r²SCAN found the structures, with the middle of a smooth cutoff at 330 eV in the searches and then at 540 eV. HSE06, DD-PBE0 and HISS are single points at those structures, at 510 eV. DD-PBE0 has 1/ε∞ = 0.259 of exact exchange, by the film's calculated ε∞, and HISS is a double range-separated hybrid. An even number of electrons was relaxed without spin, and then tested for a lower magnetic state in r²SCAN, but in the hybrids only at saddles with a narrow gap. \"HSE06, relaxed\" is no single point, but has each structure converged again in HSE06. At each charge DFT relaxed starting structures about the site, and for a full shell that stayed there a learned potential proposed more. The lowest form at the site was taken, which needn't be the lowest in the cell. Where hops were searched, it then settled, step by step, into any lower minimum that it reaches with its electrons kept, either over less than 0.2 eV or, if that minimum is no hop away, by a way no higher than its lowest hop. Values are for the settled form unless they say otherwise. Only forms with the H on metal were searched, and a hydroxyl beside trapped electrons may lie lower, as one did by 1.1 eV in r²SCAN in a cell of amorphous SnO₂. Further electrons count as the defect's if a metal within 4.2 Å of the H has a good share of them, so their trap may be a new bond beside it. Some starts at −1 moved metals, an O or the H by 1 to 3 Å to make room for one, and how fast such a form arises is unknown. The learned potential followed up only the first round of those starts, and only where that gave a new or lower form. A hop moves an O or H by over 1.5 Å to another site, or changes what an H is bonded to. It keeps any trapped electrons at every minimum and saddle on its way, and in r²SCAN has a barrier back of at least 0.15 eV. Its barrier is r²SCAN's highest saddle over the start, with no zero-point energy or correction for images. Where it has several, those within 0.1 eV of that one were tested too, and some lower ones, as where its prefactor is large. Its rate adds the waiting time over any of them that lengthens the wait by a quarter or more in some method. An untested one may still be the slowest. A rate is along that one way, and counts no time in any minimum but the start. A hop's end may fall further. A single hop may be undone, so these aren't the activation energies of diffusion. Climbing-image nudged elastic bands (NEBs) ran towards the likeliest neighbouring minima. A saddle was sought at each hump, and any that converged was relaxed down both sides, until saddles, or NEBs with no hump, joined the two ends, or a few rounds had run. The lowest hops found are given, with each sort of end in turn. Rates are from harmonic transition-state theory with quantum modes and no thermal expansion, times Skodje and Truhlar's tunnelling factor for a parabolic barrier. A prefactor is one saddle's rate divided by exp(−barrier/kT), so it includes the zero-point energy, which the barrier leaves out. Every method's rate has r²SCAN's prefactor, in which any other mode within 15 cm⁻¹ of zero counts as 15. The modes are the whole cell's, at the lower cutoff. Structures and charges are r²SCAN's. A metal counts as bonded to O and to H within 2.6 and 2.35 Å for Sn. A bond to O is broken or made if it passes that by 0.15 Å on both sides. Coordinates are in Å from the O, the vacant site, the H or the middle of two H.", "film's_making": "The film is modelled by 6 cubic and periodic cells of 156 atoms, with no surface and no hydrogen of their own. They're fully oxidised (Sn at +4), so no cation dopes them, and they have no carriers. A learned potential cooled each from a melt, at 30 K/ps from 1,900 to 700 K, at no pressure. r²SCAN relaxed the cells to zero pressure, though a cube keeps a shear stress, mostly of 1 to 2 GPa, and aged them: it put a vacancy (neutral, and +2) or a proton at each O, or a hydride beside each metal atom, relaxed, undid that and relaxed again, and kept forms that were over 0.04 eV lower with no O–O or metal–metal bond. A wider search can still find lower ones. A sputtered or ALD film isn't made so, and its structure may differ.", "known_errors": "A random sample of defects was repeated, across some tens of amorphous oxides of In or Sn with various other cations. At the same structures, 55 r²SCAN barriers differed in VASP by 0.04 eV (root mean square; 5% of their mean). Against the RPA at the same structures, 227 barriers differed by 14% of their mean in r²SCAN, 8% in HSE06, 7% in DD-PBE0 and 18% in HISS (root mean squares). On average r²SCAN's were 7% lower, and HISS's 7% higher. The following tests are of the same methods in amorphous In–Ga–Zn oxides, and not in this film. At 34 sites r²SCAN's search was repeated with twice the effort and another seed. Of their 50 lowest barriers, 37 stayed within 0.05 eV. The rest moved by a median of 24%, and three several-fold, mostly as the defect began in another form. At the full cutoff and with opposite finite differences, 12 hops' r²SCAN prefactors moved by 0.08 of a decade (root mean square; 20%), but the harmonic approximation itself wasn't tested. Converged again in cells eight times as large, in r²SCAN at the lower cutoff, 61 barriers moved by 0.10 eV (root mean square; 12% of their mean), and most where the defect rearranges the film widely. Nine more had saddles whose filled level lay over r²SCAN's conduction edge or within 0.3 eV of it, and at least four of those ionised. Even with their electrons kept at the defect, the nine fell by 25% on average (17% in HSE06 at those structures), and two by over 75%.", "lab_check": "Nothing that this method gives for defects in this film has been checked against measurements. Against six measured amorphous oxides with Sn or Mg, HSE06's gaps were on average 31% too narrow, and HISS's and DD-PBE0's 12 and 15% off (root mean squares). What follows is of the same method in oxides of In, Ga and Zn alone. We found no measured barrier or rate that is known to be this defect's, so these values are unchecked. Models of films' anneals and transistors' drift that were built on like calculations have missed their tests against measurements.", "cell": {"atoms": "Sn52 O104", "side_Å": 12.62, "film's_density_g/cm³": 6.41}, "site": "cell 4, site 80 (Sn3), an O that was chosen at random, apart from its cell's others", "charges": [{"charge": "+1", "start": {"vacant_O_site_in_the_perfect_film": {"its_metals_(and_how_many_O_each_has)": "Sn at 2.12 Å (5 O), Sn at 2.13 Å (6 O), Sn at 2.21 Å (6 O)", "Bader_charge_e": -1.29, "electron's_potential_energy_over_the_mean_at_O_eV": -0.25}, "hydrogen_is": "H on metal", "hydrogen": [{"nearest_O_Å": 2.618, "its_metals": "Sn at 1.80 Å (5 O)", "Bader_charge_e": -0.44}]}, "search": "73 relaxations at neighbouring places, 49 NEBs and 56 saddles", "ionising": "It can give electrons to the conduction band, as it becomes a hydroxyl. In r²SCAN the lowest such way found has its top 0.69 eV over the start. That is only an upper bound, and has no rate, since the band lies well over its true edge at this k-point. That way is lower than any hop that was found at this charge, so in r²SCAN it would probably ionise first.", "hops": [{"hop": "from H on metal to a hydroxyl", "saddles_on_the_way": 1, "H_moves_Å": [2.77], "film's_change": {"furthest_move": "Sn by 0.31 Å", "bonds_made": "1 Sn–O"}, "saddle": {"its_unstable_mode_moves_most": "H", "hydrogen": [{"nearest_O_Å": 1.442, "next_O_Å": 2.5, "between_those_O_Å": 2.94, "nearest_O's_metals": "Sn at 1.98 Å (5 O), Sn at 2.03 Å (6 O)", "its_metals": "Sn at 1.83 Å (5 O)", "Bader_charge_e": -0.01}], "atoms_within_3.5_Å_of_the_moving_H_xyz": "H 0.00 0.00 0.00; O -0.71 -0.12 -1.25; Sn 1.29 0.93 0.92; Sn -1.74 -1.59 -0.41; O 0.45 2.43 -0.37; O 0.26 -2.52 -0.62; O 2.69 0.16 -0.35; O -2.26 1.50 0.24; O 0.12 2.08 2.26; Sn 0.07 -0.17 -3.12; Sn 2.52 -1.82 -0.66; Sn -1.08 3.11 0.77; O 2.02 -2.40 1.33; O -3.13 -0.98 0.96; O 2.02 -1.07 -2.64; O 0.99 1.64 -2.92", "imaginary_wavenumber_cm⁻¹": 1122}, "end": {"hydrogen_is": "a hydroxyl", "hydrogen": [{"nearest_O_Å": 0.994, "next_O_Å": 1.77, "between_those_O_Å": 2.7, "nearest_O's_metals": "Sn at 2.05 Å (5 O), Sn at 2.06 Å (6 O)", "Bader_charge_e": 0.66}], "trapped_electrons": {"of_the_highest_filled_level": "Sn with 5 O has 28% (and gains 0.91 e)"}}, "end_over_the_start_eV": {"r²SCAN": -0.37, "HSE06": -0.32, "DD-PBE0": -0.28, "HISS": -0.08, "HSE06, relaxed": -0.33}, "barrier_eV": {"r²SCAN": 0.99, "HSE06": 1.07, "DD-PBE0": 1.1, "HISS": 1.3, "HSE06, relaxed": 1.07}, "barrier's_range_across_methods": {"eV": 0.31, "percent_of_their_mean": 28}, "zero-point_change_eV": -0.06, "rates": {"100 °C": {"prefactor_THz": 87.0, "log10_of_the_rate_per_second": {"r²SCAN": 0.6, "HSE06": -0.6, "DD-PBE0": -0.9, "HISS": -3.6, "HSE06, relaxed": -0.6}, "range_in_decades": 4.1, "H's_rate_over_D's": 2.6}, "250 °C": {"prefactor_THz": 39.0, "log10_of_the_rate_per_second": {"r²SCAN": 4.1, "HSE06": 3.2, "DD-PBE0": 3.0, "HISS": 1.1, "HSE06, relaxed": 3.2}, "range_in_decades": 3.0, "H's_rate_over_D's": 1.8}, "400 °C": {"prefactor_THz": 29.0, "log10_of_the_rate_per_second": {"r²SCAN": 6.0, "HSE06": 5.4, "DD-PBE0": 5.2, "HISS": 3.7, "HSE06, relaxed": 5.4}, "range_in_decades": 2.3, "H's_rate_over_D's": 1.6}}}, {"hop": "from H on metal to a hydroxyl", "saddles_on_the_way": 3, "H_moves_Å": [2.28], "film's_change": {"furthest_move": "O by 2.39 Å", "move_over_0.5_Å": "15 O and 5 Sn", "bonds_broken": "8 Sn–O", "bonds_made": "7 Sn–O"}, "saddle": {"its_unstable_mode_moves_most": "H", "hydrogen": [{"nearest_O_Å": 1.668, "its_metals": "Sn at 1.79 Å (4 O)", "Bader_charge_e": -0.1}], "atoms_within_3.5_Å_of_the_moving_H_xyz": "H 0.00 0.00 0.00; O 1.66 0.04 0.14; Sn -1.58 0.66 0.53; O -1.23 1.81 -1.24; O -1.42 -0.62 2.15; Sn -0.04 0.97 -2.61; O 0.78 -0.78 -2.57; Sn 2.33 -1.89 0.08; O 1.16 -2.30 1.67; Sn 2.67 1.69 -0.35; O 1.76 1.76 -2.18; Sn 0.33 -1.18 3.17; O -1.87 2.36 1.59; O 1.25 -2.95 -1.25; O -1.22 -3.21 0.51", "imaginary_wavenumber_cm⁻¹": 599}, "end": {"hydrogen_is": "a hydroxyl", "hydrogen": [{"nearest_O_Å": 1.007, "next_O_Å": 1.61, "between_those_O_Å": 2.62, "nearest_O's_metals": "Sn at 2.09 Å (5 O), Sn at 2.18 Å (6 O)", "Bader_charge_e": 0.61}], "trapped_electrons": {"of_the_highest_filled_level": "Sn with 4 O has 27% (and gains 0.80 e)"}}, "end_over_the_start_eV": {"r²SCAN": -0.14, "HSE06": -0.17, "DD-PBE0": -0.13, "HISS": 0.04, "HSE06, relaxed": -0.21}, "barrier_eV": {"r²SCAN": 1.16, "HSE06": 1.14, "DD-PBE0": 1.15, "HISS": 1.22, "HSE06, relaxed": 1.1}, "barrier's_range_across_methods": {"eV": 0.12, "percent_of_their_mean": 11}, "zero-point_change_eV": -0.07, "rates": {"100 °C": {"prefactor_THz": 430.0, "log10_of_the_rate_per_second": {"r²SCAN": -1.0, "HSE06": -0.8, "DD-PBE0": -0.9, "HISS": -1.8, "HSE06, relaxed": -0.2}, "range_in_decades": 1.7, "H's_rate_over_D's": 1.7}, "250 °C": {"prefactor_THz": 320.0, "log10_of_the_rate_per_second": {"r²SCAN": 3.3, "HSE06": 3.5, "DD-PBE0": 3.4, "HISS": 2.7, "HSE06, relaxed": 3.9}, "range_in_decades": 1.2, "H's_rate_over_D's": 1.5}, "400 °C": {"prefactor_THz": 280.0, "log10_of_the_rate_per_second": {"r²SCAN": 5.8, "HSE06": 5.9, "DD-PBE0": 5.8, "HISS": 5.3, "HSE06, relaxed": 6.2}, "range_in_decades": 0.9, "H's_rate_over_D's": 1.4}}, "notes": ["At the end, in r²SCAN, the highest filled level lies over the conduction edge or within 0.3 eV of it, so in a larger cell the band may take its electrons."]}, {"hop": "H moves among the metals", "saddles_on_the_way": 3, "H_moves_Å": [1.89], "film's_change": {"furthest_move": "O by 3.03 Å", "move_over_0.5_Å": "17 O and 6 Sn", "bonds_broken": "10 Sn–O", "bonds_made": "9 Sn–O"}, "saddle": {"its_unstable_mode_moves_most": "O", "hydrogen": [{"nearest_O_Å": 2.208, "its_metals": "Sn at 1.69 Å (4 O)", "Bader_charge_e": -0.29}], "moving_O's_metals": "Sn at 1.95 Å (5 O), Sn at 2.36 Å (6 O), Sn at 2.51 Å (6 O)", "atoms_within_3.5_Å_of_the_moving_O_xyz": "O 0.00 0.00 0.00; Sn -0.09 1.91 -0.38; H -1.45 0.30 1.63; Sn -0.42 -2.25 0.57; O -0.73 -1.85 -1.47; O 1.64 -1.80 0.56; Sn -2.24 -0.49 -1.03; O -1.33 1.07 -1.92; Sn 2.08 -0.88 -1.38; O 1.81 2.40 -0.10; O 1.82 1.00 2.31; O -2.46 -1.86 0.44; O -1.03 2.90 1.09; O -0.92 -2.12 2.56", "imaginary_wavenumber_cm⁻¹": 192}, "end": {"hydrogen_is": "H on metal", "hydrogen": [{"nearest_O_Å": 1.94, "its_metals": "Sn at 1.67 Å (4 O)", "Bader_charge_e": -0.21}]}, "end_over_the_start_eV": {"r²SCAN": 0.83, "HSE06": 0.93, "DD-PBE0": 0.95, "HISS": 1.14}, "barrier_eV": {"r²SCAN": 1.35, "HSE06": 1.47, "DD-PBE0": 1.49, "HISS": 1.69, "HSE06, relaxed": 1.46}, "barrier's_range_across_methods": {"eV": 0.33, "percent_of_their_mean": 22}, "zero-point_change_eV": -0.06, "rates": {"100 °C": {"prefactor_THz": 100.0, "log10_of_the_rate_per_second": {"r²SCAN": -4.2, "HSE06": -5.9, "DD-PBE0": -6.1, "HISS": -8.7, "HSE06, relaxed": -5.8}, "range_in_decades": 4.5, "H's_rate_over_D's": 0.8}, "250 °C": {"prefactor_THz": 99.0, "log10_of_the_rate_per_second": {"r²SCAN": 1.0, "HSE06": -0.2, "DD-PBE0": -0.4, "HISS": -2.2, "HSE06, relaxed": -0.1}, "range_in_decades": 3.2, "H's_rate_over_D's": 0.9}, "400 °C": {"prefactor_THz": 99.0, "log10_of_the_rate_per_second": {"r²SCAN": 3.9, "HSE06": 3.0, "DD-PBE0": 2.8, "HISS": 1.4, "HSE06, relaxed": 3.0}, "range_in_decades": 2.5, "H's_rate_over_D's": 0.9}}, "notes": ["At the end, relaxing in HSE06 led to another structure, with a move of 1.1 Å, so that has no value."]}], "notes": ["The search ended while the defect was still finding lower forms, so few of this one's hops were tried."]}], "note_on_the_runs": "A run of rough relaxations has up to four, with the time of all and the steps of the longest.", "run_times": ["rough r²SCAN relaxations of a search, in our DFT code, 27 runs (156 atoms): 357 to 1,759 s each on 4 vCPUs (AMD EPYC, AMD EPYC 9755, Intel Xeon).", "rough r²SCAN bands, with their saddles and descents, in our DFT code, 49 runs (156 atoms): 231 to 6,213 s each on 4 vCPUs (AMD EPYC, AMD EPYC 9755, Intel Xeon).", "r²SCAN saddle search and single point, in our DFT code, 4 runs (156 atoms): 219 to 305 s each on 8 vCPUs (AMD EPYC, AMD EPYC 9755, Intel Xeon).", "single points in HSE06, DD-PBE0, HISS, with the search for lower states, in our DFT code, 6 runs (156 atoms): 35 to 94 s each on one H100.", "HSE06 saddle search and single point, in our DFT code, 3 runs (156 atoms): 26 to 45 s each on one H100.", "r²SCAN relaxation and single point, in our DFT code, 3 runs (156 atoms): 252 to 264 s each on 8 vCPUs (AMD EPYC, AMD EPYC 9755).", "HSE06 relaxation and single point, in our DFT code, 3 runs (156 atoms): 24 to 26 s each on one H100.", "the whole cell's rough r²SCAN force constants, by finite differences, in our DFT code, 4 runs (156 atoms): 143 to 187 s each on one H100."]}